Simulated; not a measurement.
{"series": "Diffusion of B as an interstitial along grain boundaries of WSi2 (C11b)", "what_changes": "the boundary", "about": "These values are gathered from the members' own records, and the series may have further members that aren't given here. A pair of members is compared in the methods that have both. The methods disagree on it if two put it in opposite orders, each by more than any stated margin, and it's otherwise too close to tell if one is within that margin. Signs are counted likewise. A percentage is null where the mean size is within the margin. Agreement between methods doesn't show that they're right.", "quantities": [{"quantity": "migration barrier in the easiest direction, in eV", "methods_and_checks": ["r²SCAN forms and saddles in the DFT code, from a learned potential's search, with the other methods as single points on those structures, scaled to their own lattices. They're at 0 K, with one defect in a small periodic cell. Each migration barrier counts from the lowest state in its own cell, so a boundary that binds the mover can have a higher one than the crystal and still carry more. A migration barrier leaves out the cost of forming the defect. Antisites weren't sought beside a guest, while one of the host's own defects stands for any small group that was found with that atom less or more. Too few measurements could be compared to pass or fail our migration barriers in conducting compounds. The mean error of r²SCAN was 1.56 eV for 3 loosely measured activation energies of guests in films of TiN (205% of their size, with all of ours too high). Such measurements disagree widely, and a film may have open gaps between its grains."], "members": [{"member": "(103)[010] symmetric tilt boundary", "r²SCAN": 2.95, "PBEsol": 2.89, "RPBE": 2.72}, {"member": "(211) twin boundary", "note": "For B as an interstitial, at the boundary: its lowest form also has Si of the clean cell over 0.7 Å from any site, as when the guest pushes an atom aside or takes its place.", "r²SCAN": 1.2, "PBEsol": 1.02, "RPBE": 1.03}, {"member": "(112)[1-10] symmetric tilt boundary", "note": "For B as an interstitial, at the boundary: its route along [11-1] passes a form with an atom on another element's site, and such routes weren't sought systematically.", "r²SCAN": 2.04, "PBEsol": 2.12, "RPBE": 2.01}, {"member": "(114)[1-10] symmetric tilt boundary", "r²SCAN": 1.74, "PBEsol": 1.7, "RPBE": 1.59}], "agreement": {"margin": 0.05, "all methods": {"on_each_member's_sign": {"agree": 4, "disagree": 0}, "on_each_pair's_order": {"agree": 6, "disagree": 0}}, "PBEsol against r²SCAN": {"on_each_member's_sign": {"agree": 4, "disagree": 0}, "on_each_pair's_order": {"agree": 6, "disagree": 0}, "mean_difference": -0.05, "mean_absolute_difference_as_percent_of_the_mean_size": 4.5, "mean_absolute_difference_in_changes_between_members_as_percent_of_their_mean_size": 14.4}, "RPBE against r²SCAN": {"on_each_member's_sign": {"agree": 4, "disagree": 0}, "on_each_pair's_order": {"agree": 6, "disagree": 0}, "mean_difference": -0.145, "mean_absolute_difference_as_percent_of_the_mean_size": 7.3, "mean_absolute_difference_in_changes_between_members_as_percent_of_their_mean_size": 11.2}}}, {"quantity": "segregation energy of the lowest state, in eV (negative where it's bound)", "methods_and_checks": ["r²SCAN forms and saddles in the DFT code, from a learned potential's search, with the other methods as single points on those structures, scaled to their own lattices. They're at 0 K, with one defect in a small periodic cell. Each migration barrier counts from the lowest state in its own cell, so a boundary that binds the mover can have a higher one than the crystal and still carry more. A migration barrier leaves out the cost of forming the defect. Antisites weren't sought beside a guest, while one of the host's own defects stands for any small group that was found with that atom less or more. Too few measurements could be compared to pass or fail our migration barriers in conducting compounds. The mean error of r²SCAN was 1.56 eV for 3 loosely measured activation energies of guests in films of TiN (205% of their size, with all of ours too high). Such measurements disagree widely, and a film may have open gaps between its grains. The perfect crystal's energy, from which a segregation energy counts, is corrected to a cell of 432 sites, by a method's own change there, or else by that of r²SCAN (or RPBE, for RPBE+D4). In MoSi2 and WSi2 a defect's energy can converge slowly with the cell's size. So a weak binding's sign may differ at a lower coverage. "], "members": [{"member": "(103)[010] symmetric tilt boundary", "r²SCAN": -1.43, "PBEsol": -1.51, "RPBE": -1.63}, {"member": "(211) twin boundary", "note": "For B as an interstitial, at the boundary: its lowest form also has Si of the clean cell over 0.7 Å from any site, as when the guest pushes an atom aside or takes its place.", "r²SCAN": -1.71, "PBEsol": -1.55, "RPBE": -1.64}, {"member": "(112)[1-10] symmetric tilt boundary", "note": "For B as an interstitial, at the boundary: its route along [11-1] passes a form with an atom on another element's site, and such routes weren't sought systematically.", "r²SCAN": -1.86, "PBEsol": -1.99, "RPBE": -1.88}, {"member": "(114)[1-10] symmetric tilt boundary", "r²SCAN": -1.84, "PBEsol": -1.87, "RPBE": -1.78}], "agreement": {"margin": 0.05, "all methods": {"on_each_member's_sign": {"agree": 4, "disagree": 0}, "on_each_pair's_order": {"agree": 4, "disagree": 0, "too_close_to_tell": 2}}, "PBEsol against r²SCAN": {"on_each_member's_sign": {"agree": 4, "disagree": 0}, "on_each_pair's_order": {"agree": 4, "disagree": 0, "too_close_to_tell": 2}, "mean_absolute_difference_as_percent_of_the_mean_size": 5.8, "mean_absolute_difference_in_changes_between_members_as_percent_of_their_mean_size": 64.8}, "RPBE against r²SCAN": {"on_each_member's_sign": {"agree": 4, "disagree": 0}, "on_each_pair's_order": {"agree": 4, "disagree": 0, "too_close_to_tell": 2}, "mean_difference": -0.0225, "mean_absolute_difference_as_percent_of_the_mean_size": 5.1, "mean_absolute_difference_in_changes_between_members_as_percent_of_their_mean_size": 62.7}}}, {"quantity": "migration barrier in the easiest direction less the perfect crystal's, in eV", "methods_and_checks": ["r²SCAN forms and saddles in the DFT code, from a learned potential's search, with the other methods as single points on those structures, scaled to their own lattices. They're at 0 K, with one defect in a small periodic cell. Each migration barrier counts from the lowest state in its own cell, so a boundary that binds the mover can have a higher one than the crystal and still carry more. A migration barrier leaves out the cost of forming the defect. Antisites weren't sought beside a guest, while one of the host's own defects stands for any small group that was found with that atom less or more. Too few measurements could be compared to pass or fail our migration barriers in conducting compounds. The mean error of r²SCAN was 1.56 eV for 3 loosely measured activation energies of guests in films of TiN (205% of their size, with all of ours too high). Such measurements disagree widely, and a film may have open gaps between its grains."], "members": [{"member": "(103)[010] symmetric tilt boundary"}, {"member": "(211) twin boundary", "note": "For B as an interstitial, at the boundary: its lowest form also has Si of the clean cell over 0.7 Å from any site, as when the guest pushes an atom aside or takes its place."}, {"member": "(112)[1-10] symmetric tilt boundary", "note": "For B as an interstitial, at the boundary: its route along [11-1] passes a form with an atom on another element's site, and such routes weren't sought systematically."}, {"member": "(114)[1-10] symmetric tilt boundary"}]}, {"quantity": "activation energy of that mover's dilute flux in the easiest direction less the perfect crystal's, in eV (with the segregation energy counted)", "methods_and_checks": ["r²SCAN forms and saddles in the DFT code, from a learned potential's search, with the other methods as single points on those structures, scaled to their own lattices. They're at 0 K, with one defect in a small periodic cell. Each migration barrier counts from the lowest state in its own cell, so a boundary that binds the mover can have a higher one than the crystal and still carry more. A migration barrier leaves out the cost of forming the defect. Antisites weren't sought beside a guest, while one of the host's own defects stands for any small group that was found with that atom less or more. Too few measurements could be compared to pass or fail our migration barriers in conducting compounds. The mean error of r²SCAN was 1.56 eV for 3 loosely measured activation energies of guests in films of TiN (205% of their size, with all of ours too high). Such measurements disagree widely, and a film may have open gaps between its grains. The perfect crystal's energy, from which a segregation energy counts, is corrected to a cell of 432 sites, by a method's own change there, or else by that of r²SCAN (or RPBE, for RPBE+D4). In MoSi2 and WSi2 a defect's energy can converge slowly with the cell's size. So a weak binding's sign may differ at a lower coverage. "], "members": [{"member": "(103)[010] symmetric tilt boundary", "r²SCAN": -0.2, "RPBE": -0.29}, {"member": "(211) twin boundary", "note": "For B as an interstitial, at the boundary: its lowest form also has Si of the clean cell over 0.7 Å from any site, as when the guest pushes an atom aside or takes its place.", "r²SCAN": -2.23, "PBEsol": -2.07, "RPBE": -2.0}, {"member": "(112)[1-10] symmetric tilt boundary", "note": "For B as an interstitial, at the boundary: its route along [11-1] passes a form with an atom on another element's site, and such routes weren't sought systematically.", "r²SCAN": -1.54, "PBEsol": -1.41, "RPBE": -1.26}, {"member": "(114)[1-10] symmetric tilt boundary", "r²SCAN": -1.82, "PBEsol": -1.7, "RPBE": -1.58}]}]}